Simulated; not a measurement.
{"material": "Fd-3m Si(111) on P3₂21 CaIr₂P₂(0001)", "family": "junctions of semiconductors and insulators", "design": {"substrate": "CaIr2P2", "film": "Si", "fit": 1}, "method": "One abrupt interface between two stoichiometric slabs in vacuum, at 0 K, with the film strained to the substrate. Indices are on the axes of each space group's standard setting. Each crystal was relaxed beforehand in r²SCAN+rVV10 in VASP. The learned potential PET-MAD ranked its faces and endings, and with D3 chose the arrangement, and but for magnetic metals and some other magnets set the film's thinning and inner displacements and each slab's far face, which DFT holds as they are. r²SCAN+rVV10 in our DFT code (PAW, 480 eV, dipole correction) relaxed up to 6 Å on each side of the interface, and the same atoms of each slab alone, for up to three pairs of endings. The values are those of the pair with the highest work of separation less the cost of its two cuts, which is the potential's less what the bare slabs gain in DFT. A bare slab of diamond, Si, Ge or SiC is then run again, as a single point, from parallel and opposed spins on its atoms that lack a fourth neighbour. If that lowers it by over 0.02 J/m², the joined cell is run from the same start. Where the other side then takes up moments, its bare slab is run from those. A cell that spin lowers by over 0.005 J/m², and leaves with a force of over 0.3 eV/Å, is relaxed again with it, and each cell's lowest state counts. That is done for the first pair of endings, and for any other that trails it by less than the first's bare slabs gain plus 0.15 J/m², and their ranking then counts each joined cell's gain too. Band edges are those of the unstrained bulk crystals in HSE06, plus any spin–orbit shift, lined up by the atoms' potentials in each slab's middle, and followed to the interface along any field there. The spin–orbit shifts of CaIr₂P₂ are HSE06's own, on that build. They're how far the whole zone's edges move, against the mean potential, when the coupling is turned on.", "check_against_measurements": {"summary": "The valence offsets were compared with published measurements on 103 pairs, whatever face was measured, and the conduction offsets on 40, many of them derived from measured gaps. They were 0.91 and 0.93 eV off (root mean square). Half of the valence offsets were within 0.38 eV, but 19 missed by over 1 eV, and the worst by 3.9 eV. Sorted afterwards, those with a face that is said to be made neutral by a partly filled plane, or with a warning of a field, did no better than predicting no change, and those with a gap of over 6 eV were about 1.2 eV off. The work and the dipole are unchecked. About a fifth of the library was added after this comparison: most of its magnets, ordered alloys and semimetals, every crystal of over 24 atoms, and those with Pr, Nd or a noble gas.", "properties": {"valence offset": {"bar": "missed, with a mean error in a change of 0.92 eV, against a bar of 0.35 and 1.76 for predicting no change", "least_change_taken_as_resolved": "0.95 eV"}, "conduction offset": {"bar": "missed, with a mean error in a change of 0.70 eV, against a bar of 0.35 and 1.42 for predicting no change", "least_change_taken_as_resolved": "0.95 eV"}}}, "known_limit": "Our DFT code often warns that a k-mesh, which is shifted off Γ, lacks the crystal's symmetry. For 107 bulk crystals with that warning, the HSE06 gaps were within 0.1 eV of VASP's. Its effect on the slabs is untested.", "warnings": ["Nothing tests how far the two crystals would react in time, or whether this interface could be grown. Other faces, endings or oxygen contents can give very different values."], "caution": "Some of these results are doubtful; see the notes after them.", "substrate": {"formula": "CaIr2P2", "space_group": "P3_221", "lattice_lengths_A": [6.59, 6.59, 7.04], "face": "(0001)", "cells_in_the_ending": 2, "outer_planes_before_relaxing": "Ir, P₂ at 0.9 Å, Ca₂Ir₂ at 1.2 Å, P₂ at 1.5 Å", "on_the_relaxed_bare_face": "each element's outermost atom lies at a depth of 0.0 Å for Ir, 0.5 Å for P and 0.8 Å for Ca", "hse06_gap_eV": 0.6, "r2scan_rvv10_gap_without_spin_orbit_coupling_eV": 0.55, "spin_orbit_coupling_included": true, "bare_ionisation_energy_eV": 4.51, "bare_electron_affinity_eV": 3.91}, "film": {"formula": "Si", "space_group": "Fd-3m", "lattice_lengths_A": [5.431, 5.431, 5.431], "face": "(111)", "cells_in_the_ending": 1, "outer_planes_before_relaxing": "Si, Si at 0.8 Å", "note": "The lattice lengths are the unstrained crystal's, and the bare levels the strained film's.", "hse06_gap_eV": 1.12, "r2scan_rvv10_gap_without_spin_orbit_coupling_eV": 0.72, "spin_orbit_coupling_included": false, "bare_ionisation_energy_eV": 5.12, "bare_electron_affinity_eV": 4.01}, "fit": "6 cells of Si(111) on 2 of CaIr₂P₂(0001), with [1-21] along [2-1-10], in 75.2 Å² and 222 atoms; the film is strained by −0.9% and −0.9% in the plane and +0.5% along its normal", "values": {"valence_offset_eV": -0.38, "conduction_offset_eV": 0.13, "work_of_separation_J_per_m2": 2.66, "shortest_distance_across_A": 2.28, "interface_dipole_eV": 0.23, "alignment": "between types I and II, as the two conduction edges are nearly level"}, "standard_errors": {}, "definitions": {"valence_offset_eV": "The film's valence edge less the substrate's.", "conduction_offset_eV": "The film's conduction edge less the substrate's.", "work_of_separation_J_per_m2": "The energy to part the interface into two relaxed slabs, with the film still strained.", "shortest_distance_across_A": "The shortest distance between an atom of the substrate and one of the film.", "interface_dipole_eV": "How far joining raises the film's levels against the substrate's, from where a common vacuum level puts them."}, "search": ["the learned potential PET-MAD, with D3's dispersion, relaxed 32 placings, and has a work of separation of 2.73 J/m² for this one", "CaIr₂P₂(0001) is made neutral by a partly filled outer plane, and ends, before relaxing and in 2 cells of its face, in Ir, P₂ at 0.9 Å, Ca₂Ir₂ at 1.2 Å, P₂ at 1.5 Å", "Si ends, before relaxing and in one cell of its face, in Si, Si at 0.8 Å", "the far face of Si, away from the interface, is capped with hydrogen, which the count of atoms includes"], "other_endings": [], "bonding": "shortest distance across 2.28 Å (Si–P, the film's atom first); contacts within 1.17 times their covalent radii and 0.7 Å of both atoms' shortest: Si–P 4.0 per nm² at 2.28–2.41 Å, Si–Ir 6.6 per nm² at 2.32–2.69 Å, Si–Ca 4.0 per nm² at 3.07–3.19 Å", "structure": {"cell_A": [[-3.295, 5.707, 0.0], [-9.884, -5.707, 0.0], [0.0, 0.0, 67.2]], "symbols": "Ir P P Ca Ir Ca Ir P P Ir Ir P P Ca Ir Ca Ir P P Ir Ir P P Ca Ir Ca Ir P P Ir Ir P P Ca Ir Ca Ir P P Ir Ir P P Ca Ir Ca Ir P P Ir Ir P P Ca Ir Ca Ir P P Ir Ir P P Ca Ir Ca Ir P P Ir Ir P P Ca Ir Ca Ir P P Ir Ir P P Ca Ir Ca Ir P P Ir Ir P P Ca Ir Ca Ir P P Ir Ir P P Ca Ir Ca Ir P P Ir Ir P P Ca Ir Ca Ir P P Ir Si Si Si Si Si Si Si Si Si Si Si Si Si Si Si Si H Si Si Si Si Si Si Si Si Si Si Si Si Si Si Si Si H Si Si Si Si Si Si Si Si Si Si Si Si Si Si Si Si H Si Si Si Si Si Si Si Si Si Si Si Si Si Si Si Si H Si Si Si Si Si Si Si Si Si Si Si Si Si Si Si Si H Si Si Si Si Si Si Si Si Si Si Si Si Si Si Si Si H", "substrate_atoms": 120, "positions_from_the_learned_potential_A": [[-11.1, -2.97, 7.02], [-1.88, 0.64, 7.34], [-8.31, 1.04, 7.35], [-4.44, 3.36, 7.75], [-6.18, 0.77, 7.84], [-8.02, -2.19, 7.76], [-9.51, -4.88, 7.84], [-5.22, -1.33, 7.87], [-11.65, -1.13, 7.99], [-3.43, -0.13, 8.83], [-9.87, 0.21, 8.8], [-5.03, 1.24, 9.76], [-8.36, -4.42, 9.76], [-1.34, 2.25, 10.03], [-12.7, -0.79, 10.09], [-7.81, 2.36, 10.05], [-6.11, -0.82, 10.08], [-1.86, -0.68, 10.33], [-8.45, -0.6, 10.32], [-4.87, 2.91, 11.22], [-8.22, -2.73, 11.22], [-2.93, 3.77, 12.1], [-6.23, -1.94, 12.1], [-3.98, 0.0, 12.4], [-0.9, 0.0, 12.4], [-10.57, 0.0, 12.4], [-7.49, 0.0, 12.4], [-6.23, 1.94, 12.7], [-9.52, -3.77, 12.7], [-11.48, -2.94, 13.57], [-8.19, 2.76, 13.57], [-1.86, 0.66, 14.45], [-8.45, 0.66, 14.45], [-4.6, 3.45, 14.75], [-6.14, 0.78, 14.75], [-7.89, -2.26, 14.75], [-9.44, -4.93, 14.75], [-5.09, -1.28, 15.05], [-11.68, -1.28, 15.05], [-3.4, -0.0, 15.92], [-9.99, 0.0, 15.92], [-5.09, 1.28, 16.79], [-8.39, -4.43, 16.79], [-11.19, -3.45, 17.09], [-12.73, -0.78, 17.09], [-7.89, 2.26, 17.09], [-6.14, -0.78, 17.09], [-1.86, -0.66, 17.4], [-8.45, -0.66, 17.4], [-4.89, 2.94, 18.27], [-8.19, -2.76, 18.27], [-2.93, 3.77, 19.14], [-6.23, -1.94, 19.14], [-3.98, 0.0, 19.44], [-0.9, 0.0, 19.44], [-10.57, 0.0, 19.44], [-7.49, 0.0, 19.44], [-6.23, 1.94, 19.74], [-9.52, -3.77, 19.74], [-11.48, -2.94, 20.61], [-8.19, 2.76, 20.61], [-1.86, 0.66, 21.49], [-8.45, 0.66, 21.49], [-4.6, 3.45, 21.79], [-6.14, 0.78, 21.79], [-7.89, -2.26, 21.79], [-9.44, -4.93, 21.79], [-5.09, -1.28, 22.09], [-11.68, -1.28, 22.09], [-3.4, -0.0, 22.96], [-9.99, 0.0, 22.96], [-5.09, 1.28, 23.83], [-8.39, -4.43, 23.83], [-11.19, -3.45, 24.13], [-12.73, -0.78, 24.13], [-7.89, 2.26, 24.13], [-6.14, -0.78, 24.13], [-1.86, -0.66, 24.44], [-8.45, -0.66, 24.44], [-4.89, 2.94, 25.31], [-8.19, -2.76, 25.31], [-2.93, 3.77, 26.18], [-6.23, -1.94, 26.18], [-3.98, 0.0, 26.48], [-0.9, 0.0, 26.48], [-10.57, 0.0, 26.48], [-7.49, 0.0, 26.48], [-6.23, 1.94, 26.78], [-9.52, -3.77, 26.78], [-11.48, -2.94, 27.65], [-8.19, 2.76, 27.65], [-1.86, 0.66, 28.53], [-8.45, 0.66, 28.53], [-4.6, 3.45, 28.83], [-6.14, 0.78, 28.83], [-7.89, -2.26, 28.83], [-9.44, -4.93, 28.83], [-5.12, -1.29, 29.12], [-11.69, -1.3, 29.14], [-3.38, -0.06, 30.0], [-10.04, 0.09, 29.97], [-5.05, 1.28, 30.89], [-8.47, -4.36, 30.87], [-1.47, 2.23, 31.25], [-12.71, -0.76, 31.2], [-7.78, 2.33, 31.19], [-6.17, -0.78, 31.14], [-1.84, -0.72, 31.48], [-8.48, -0.54, 31.42], [-4.69, 2.92, 32.38], [-8.33, -2.63, 32.26], [-2.81, 3.86, 33.48], [-6.31, -2.0, 33.17], [-4.03, -0.23, 33.47], [-0.93, 0.01, 33.49], [-10.58, 0.23, 33.38], [-7.5, -0.04, 33.46], [-6.1, 1.86, 33.86], [-9.66, -3.7, 33.8], [-8.28, 2.45, 34.33], [-9.76, 1.95, 58.68], [-10.86, 0.05, 57.91], [-10.87, 0.05, 55.56], [-8.67, 0.05, 54.77], [-8.68, 0.05, 52.42], [-9.77, 1.95, 51.63], [-9.77, 1.95, 49.27], [-10.87, 0.05, 48.47], [-10.87, 0.05, 46.12], [-8.68, 0.05, 45.32], [-8.68, 0.05, 42.97], [-9.77, 1.95, 42.17], [-9.81, 1.94, 39.82], [-10.86, 0.04, 38.91], [-10.82, 0.06, 36.49], [-8.52, 0.12, 35.66], [-9.76, 1.95, 60.18], [-13.06, 0.05, 58.68], [-4.27, 3.85, 57.91], [-4.28, 3.85, 55.56], [-11.96, -1.85, 54.77], [-11.97, -1.85, 52.42], [-13.07, 0.05, 51.63], [-13.07, 0.05, 49.27], [-4.28, 3.85, 48.47], [-4.28, 3.85, 46.12], [-11.97, -1.86, 45.32], [-11.97, -1.85, 42.97], [-13.07, 0.05, 42.17], [-13.05, 0.06, 39.8], [-4.27, 3.85, 39.03], [-4.24, 3.9, 36.69], [-11.99, -1.87, 35.74], [-13.05, 0.05, 60.18], [-9.76, -1.85, 58.68], [-10.86, -3.75, 57.91], [-10.87, -3.75, 55.56], [-8.67, -3.75, 54.77], [-8.68, -3.76, 52.42], [-9.77, -1.86, 51.63], [-9.77, -1.85, 49.27], [-10.87, -3.76, 48.47], [-10.87, -3.76, 46.12], [-8.68, -3.76, 45.32], [-8.68, -3.76, 42.97], [-9.77, -1.86, 42.17], [-9.79, -1.83, 39.82], [-10.88, -3.74, 39.06], [-10.9, -3.72, 36.73], [-8.74, -3.68, 35.89], [-9.76, -1.85, 60.18], [-6.47, 3.85, 58.68], [-7.57, 1.95, 57.91], [-7.57, 1.95, 55.56], [-5.38, 1.95, 54.77], [-5.38, 1.95, 52.42], [-6.48, 3.85, 51.63], [-6.48, 3.85, 49.27], [-7.58, 1.95, 48.47], [-7.58, 1.95, 46.12], [-5.38, 1.95, 45.32], [-5.38, 1.95, 42.97], [-6.48, 3.85, 42.17], [-6.46, 3.85, 39.83], [-7.59, 1.93, 39.14], [-7.53, 1.92, 36.83], [-5.35, 1.96, 36.02], [-6.47, 3.86, 60.18], [-3.17, 1.95, 58.68], [-4.27, 0.05, 57.91], [-4.28, 0.05, 55.56], [-2.08, 0.05, 54.77], [-2.09, 0.05, 52.42], [-3.18, 1.95, 51.63], [-3.18, 1.95, 49.27], [-4.28, 0.05, 48.47], [-4.28, 0.05, 46.12], [-2.09, 0.05, 45.32], [-2.09, 0.05, 42.97], [-3.18, 1.95, 42.17], [-3.18, 1.95, 39.84], [-4.23, 0.05, 39.0], [-4.1, 0.08, 36.63], [-1.88, 0.08, 35.69], [-3.17, 1.95, 60.18], [-6.47, 0.05, 58.68], [-7.57, -1.85, 57.91], [-7.57, -1.85, 55.56], [-5.38, -1.85, 54.77], [-5.38, -1.85, 52.42], [-6.48, 0.05, 51.63], [-6.48, 0.05, 49.27], [-7.58, -1.86, 48.47], [-7.58, -1.85, 46.12], [-5.38, -1.86, 45.32], [-5.38, -1.85, 42.97], [-6.48, 0.05, 42.17], [-6.45, 0.02, 39.82], [-7.6, -1.85, 39.03], [-7.59, -1.79, 36.69], [-5.33, -1.83, 36.13], [-6.47, 0.05, 60.18]], "relaxed_positions_A": [[-11.1, -2.97, 7.02], [-1.88, 0.64, 7.34], [-8.31, 1.04, 7.35], [-4.44, 3.36, 7.75], [-6.18, 0.77, 7.84], [-8.02, -2.19, 7.76], [-9.51, -4.88, 7.84], [-5.22, -1.33, 7.87], [-11.65, -1.13, 7.99], [-3.43, -0.13, 8.83], [-9.87, 0.21, 8.8], [-5.03, 1.24, 9.76], [-8.36, -4.42, 9.76], [-1.34, 2.25, 10.03], [-12.7, -0.79, 10.09], [-7.81, 2.36, 10.05], [-6.11, -0.82, 10.08], [-1.86, -0.68, 10.33], [-8.45, -0.6, 10.32], [-4.87, 2.91, 11.22], [-8.22, -2.73, 11.22], [-2.93, 3.77, 12.1], [-6.23, -1.94, 12.1], [-3.98, 0.0, 12.4], [-0.9, 0.0, 12.4], [-10.57, 0.0, 12.4], [-7.49, 0.0, 12.4], [-6.23, 1.94, 12.7], [-9.52, -3.77, 12.7], [-11.48, -2.94, 13.57], [-8.19, 2.76, 13.57], [-1.86, 0.66, 14.45], [-8.45, 0.66, 14.45], [-4.6, 3.45, 14.75], [-6.14, 0.78, 14.75], [-7.89, -2.26, 14.75], [-9.44, -4.93, 14.75], [-5.09, -1.28, 15.05], [-11.68, -1.28, 15.05], [-3.4, 0.0, 15.92], [-9.99, 0.0, 15.92], [-5.09, 1.28, 16.79], [-8.39, -4.43, 16.79], [-11.19, -3.45, 17.09], [-12.73, -0.78, 17.09], [-7.89, 2.26, 17.09], [-6.14, -0.78, 17.09], [-1.86, -0.66, 17.4], [-8.45, -0.66, 17.4], [-4.89, 2.94, 18.27], [-8.19, -2.76, 18.27], [-2.93, 3.77, 19.14], [-6.23, -1.94, 19.14], [-3.98, 0.0, 19.44], [-0.9, 0.0, 19.44], [-10.57, 0.0, 19.44], [-7.49, 0.0, 19.44], [-6.23, 1.94, 19.74], [-9.52, -3.77, 19.74], [-11.48, -2.94, 20.61], [-8.19, 2.76, 20.61], [-1.86, 0.66, 21.49], [-8.45, 0.66, 21.49], [-4.6, 3.45, 21.79], [-6.14, 0.78, 21.79], [-7.89, -2.26, 21.79], [-9.44, -4.93, 21.79], [-5.09, -1.28, 22.09], [-11.68, -1.28, 22.09], [-3.4, 0.0, 22.96], [-9.99, 0.0, 22.96], [-5.09, 1.28, 23.83], [-8.39, -4.43, 23.83], [-11.19, -3.45, 24.13], [-12.73, -0.78, 24.13], [-7.89, 2.26, 24.13], [-6.14, -0.78, 24.13], [-1.86, -0.66, 24.44], [-8.45, -0.66, 24.44], [-4.89, 2.94, 25.31], [-8.19, -2.76, 25.31], [-2.93, 3.77, 26.18], [-6.23, -1.94, 26.18], [-3.98, 0.0, 26.48], [-0.9, 0.0, 26.48], [-10.57, 0.0, 26.48], [-7.49, 0.0, 26.48], [-6.23, 1.94, 26.78], [-9.52, -3.77, 26.78], [-11.48, -2.94, 27.65], [-8.19, 2.76, 27.65], [-1.86, 0.66, 28.53], [-8.45, 0.66, 28.53], [-4.6, 3.45, 28.83], [-6.14, 0.78, 28.83], [-7.89, -2.26, 28.83], [-9.44, -4.93, 28.83], [-5.1, -1.29, 29.12], [-11.67, -1.29, 29.15], [-3.38, -0.06, 30.0], [-10.02, 0.05, 29.99], [-5.02, 1.27, 30.89], [-8.42, -4.38, 30.86], [-1.42, 2.24, 31.2], [-12.67, -0.77, 31.22], [-7.79, 2.31, 31.16], [-6.15, -0.77, 31.15], [-1.83, -0.7, 31.49], [-8.46, -0.57, 31.45], [-4.73, 2.93, 32.38], [-8.31, -2.68, 32.3], [-2.86, 3.86, 33.46], [-6.3, -1.98, 33.14], [-4.0, -0.21, 33.44], [-0.9, 0.05, 33.5], [-10.54, 0.22, 33.37], [-7.44, -0.0, 33.48], [-6.1, 1.87, 33.87], [-9.61, -3.74, 33.82], [-8.28, 2.5, 34.33], [-9.78, 2.0, 58.7], [-10.88, 0.1, 57.93], [-10.88, 0.1, 55.59], [-8.69, 0.1, 54.79], [-8.69, 0.1, 52.45], [-9.79, 2.0, 51.65], [-9.79, 2.0, 49.29], [-10.89, 0.1, 48.49], [-10.89, 0.1, 46.14], [-8.69, 0.1, 45.34], [-8.69, 0.1, 42.99], [-9.79, 2.0, 42.19], [-9.84, 1.98, 39.83], [-10.88, 0.09, 38.92], [-10.81, 0.15, 36.49], [-8.5, 0.22, 35.67], [-9.78, 2.01, 60.2], [-13.08, 0.1, 58.7], [-4.29, 3.91, 57.93], [-4.29, 3.91, 55.59], [-11.98, -1.8, 54.79], [-11.99, -1.8, 52.45], [-13.09, 0.1, 51.65], [-13.09, 0.1, 49.29], [-4.3, 3.9, 48.49], [-4.3, 3.9, 46.14], [-11.99, -1.8, 45.34], [-11.99, -1.8, 42.99], [-13.09, 0.1, 42.19], [-13.07, 0.1, 39.81], [-4.29, 3.9, 39.04], [-4.27, 3.99, 36.69], [-12.01, -1.79, 35.75], [-13.07, 0.1, 60.2], [-9.78, -1.8, 58.7], [-10.88, -3.7, 57.93], [-10.88, -3.7, 55.59], [-8.69, -3.7, 54.79], [-8.69, -3.71, 52.45], [-9.79, -1.8, 51.65], [-9.79, -1.8, 49.29], [-10.89, -3.71, 48.49], [-10.89, -3.71, 46.14], [-8.69, -3.71, 45.34], [-8.69, -3.71, 42.99], [-9.79, -1.8, 42.19], [-9.81, -1.79, 39.84], [-10.92, -3.69, 39.08], [-10.94, -3.65, 36.76], [-8.78, -3.6, 35.94], [-9.78, -1.8, 60.2], [-6.49, 3.91, 58.7], [-7.59, 2.0, 57.93], [-7.59, 2.0, 55.59], [-5.39, 2.0, 54.79], [-5.4, 2.0, 52.45], [-6.5, 3.9, 51.65], [-6.5, 3.9, 49.29], [-7.6, 2.0, 48.49], [-7.6, 2.0, 46.14], [-5.4, 2.0, 45.34], [-5.4, 2.0, 42.99], [-6.5, 3.9, 42.19], [-6.48, 3.91, 39.84], [-7.61, 1.97, 39.18], [-7.56, 2.04, 36.87], [-5.39, 2.05, 36.03], [-6.48, 3.91, 60.2], [-3.19, 2.0, 58.7], [-4.29, 0.1, 57.93], [-4.29, 0.1, 55.59], [-2.1, 0.1, 54.79], [-2.1, 0.1, 52.45], [-3.2, 2.0, 51.65], [-3.2, 2.0, 49.29], [-4.3, 0.1, 48.49], [-4.3, 0.1, 46.14], [-2.1, 0.1, 45.34], [-2.1, 0.1, 42.99], [-3.2, 2.0, 42.19], [-3.22, 1.99, 39.86], [-4.26, 0.1, 38.99], [-4.13, 0.16, 36.6], [-1.89, 0.17, 35.69], [-3.19, 2.01, 60.2], [-6.49, 0.1, 58.7], [-7.59, -1.8, 57.93], [-7.59, -1.8, 55.59], [-5.39, -1.8, 54.79], [-5.4, -1.8, 52.45], [-6.5, 0.1, 51.65], [-6.5, 0.1, 49.29], [-7.6, -1.8, 48.49], [-7.6, -1.8, 46.14], [-5.4, -1.8, 45.34], [-5.4, -1.8, 42.99], [-6.5, 0.1, 42.19], [-6.47, 0.06, 39.84], [-7.63, -1.8, 39.04], [-7.61, -1.7, 36.7], [-5.37, -1.76, 36.09], [-6.48, 0.1, 60.2]], "largest_force_eV_per_A": 0.071}, "spins_of_the_dangling_bonds": ["CaIr₂P₂ takes up moments at its far face, away from the interface, once the joined cell has spin, so its bare slab was run from those too, and the joined cell's gain includes theirs", "CaIr₂P₂'s joining face magnetises too when it's bare, and its bare levels are those of that state", "spin lowers CaIr₂P₂'s bare slab by next to nothing, over both of its faces", "from a start with opposed spins, and in our DFT code's spheres, the 6 atoms with dangling bonds on Si's joining face keep 0.22 to 0.23 µB, of both signs, when it's bare, and next to none in the joined cell", "spin on the dangling bonds of its joining face lowers Si's bare slab by 0.22 J/m², once it's relaxed again", "starting the dangling bonds with spin lowers the joined cell by next to nothing"], "notes_on_the_results": {"warnings": ["Alone, the slab of Si isn't fully reconstructed, and only its spins keep states out of the depths of its gap. Its bare levels, the dipole and the work may therefore be far from a real surface's, and so may the line-up where the crystals hardly bond.", "Alone, the slab of CaIr₂P₂ has states deep in its gap, as a face that isn't fully reconstructed does. Its bare levels, the dipole and the work may therefore be far from a real surface's, and so may the line-up where the crystals hardly bond.", "The joined cell has next to no gap in r²SCAN, so the offsets depend on how the states there are filled.", "The dangling bonds' spins were started only in the collinear ways that the method names, on structures that were found without them. r²SCAN often favours magnetism too much, and the real face may have none.", "The comparison with measurements had no search of the whole zone, and took every spin–orbit shift from r²SCAN, so it doesn't test how the edges of CaIr₂P₂ are found here."]}, "run_times": ["structure search with the learned potential PET-MAD and D3 (222 atoms): 326 s on 16 vCPUs (AMD EPYC).", "r²SCAN+rVV10 potentials and edges of a bulk crystal in our DFT code, 2 runs (2 to 15 atoms): 5 to 7 s each on 16 vCPUs (AMD EPYC, Intel Xeon).", "HSE06 band edges of a bulk crystal in our DFT code (15 atoms): 17 s on 60 vCPUs (AMD EPYC).", "HSE06 band edges of a bulk crystal in our DFT code (2 atoms): 6 s on 16 vCPUs (Intel Xeon).", "r²SCAN+rVV10 relaxation of a slab in our DFT code, 3 runs (102 to 222 atoms): 111 to 1,357 s each on 16 vCPUs (AMD EPYC, Intel Xeon).", "r²SCAN+rVV10 single point of a slab in our DFT code, 3 runs (102 to 222 atoms): 36 to 424 s each on 16 vCPUs (AMD EPYC).", "r²SCAN+rVV10 single point of a slab, from further starts of its spins, in our DFT code, 4 runs (102 to 120 atoms): 56 to 504 s each on 16 vCPUs (AMD EPYC, Intel Xeon).", "r²SCAN+rVV10 relaxation of a slab, from further starts of its spins, in our DFT code (102 atoms): 931 s on 16 vCPUs (Intel Xeon).", "r²SCAN+rVV10 single point of a slab, from further starts of its spins, in our DFT code (222 atoms): 888 s on 60 vCPUs (Intel Xeon).", "HSE06 band edges of CaIr₂P₂, at listed points and over the zone, in our DFT code (15 atoms): 28 s on 16 vCPUs (AMD EPYC).", "HSE06 band edges of CaIr₂P₂ over the zone, without and with spin–orbit coupling, each started from r²SCAN, in our DFT code (15 atoms): 440 s on 16 vCPUs (Intel Xeon).", "HSE06 band edges of Si, at listed points and over the zone, in our DFT code (2 atoms): 7 s on 16 vCPUs (AMD EPYC)."]}